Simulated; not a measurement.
{"formula": "FrTl4F5", "space_group": "C2/m", "property": "Bader charges", "method": {"name": "r²SCAN, with Bader's analysis of the density", "program": "our DFT code", "known_error": "In our tests on over 100 crystals, our DFT code's and VASP's mean charges of an element differed by 0.01 e in the median, and by about 0.3 e at most, in perchlorates, where our DFT code's match a calculation with all the electrons."}, "notes": ["A Bader charge is not an oxidation state: in a salt it's usually smaller, and in an alloy it also counts how the atoms share the space.", "Our own script averages the atoms' charges, and gives any maximum of the density on a bond between two like atoms of a non-metal or metalloid to those atoms.", "The values leave out spin–orbit coupling.", "The remaining notes are on the crystal's structure and ground state.", "Nearly all the compounds of Fr from which the hull is built are copies of like elements' compounds, so a missing competing phase is likelier than usual.", "Without spin–orbit coupling, the gap in r²SCAN of a halide of Tl or Pb is typically about 10% too narrow.", "With spin–orbit coupling a gap in r²SCAN is usually too narrow, so it needn't be nearer the real one than the gap without."], "values": {"mean_charges_e": {"Fr": 0.9, "Tl": 0.82, "F": -0.84}, "mean_basin_volumes_Å3": {"Fr": 37.4, "Tl": 29.0, "F": 15.7}}, "structure": {"cell": {"a": 13.44, "b": 4.014, "c": 9.852, "beta": 119.2}, "sites": [["Fr", "2a", 0, 0, 0], ["Tl", "4i", 0.1934, 0, 0.7937], ["Tl", "4i", 0.3948, 0, 0.585], ["F", "2c", 0, 0, 0.5], ["F", "4i", 0.2087, 0, 0.3319], ["F", "4i", 0.3718, 0, 0.0887]], "relaxed_in": "r²SCAN", "starting_structure": "a guess, made by putting other elements into another crystal's structure, with its cell estimated from like compounds, by learned potentials and a fit to DFT's volumes"}, "ground_state": {"method": "r²SCAN", "program": "our DFT code", "energy_above_hull_meV_per_atom": 53, "magnetic_order": "none"}, "run_times": {"this_property": ["Our DFT code, r²SCAN single point with Bader charges (10 atoms, 189 k-points): 46 s on 4 vCPUs (Intel Xeon)."]}}